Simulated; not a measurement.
{"subject": "Segregation of F to the Σ9 (221)[1-10] symmetric tilt boundary of Rh (fcc)", "series": ["Guests at the Σ9 (221)[1-10] symmetric tilt boundary of Rh (fcc), in which the guest changes", "F at the grain boundaries of Rh (fcc), in which the boundary changes", "F at the Σ9 (221)[1-10] symmetric tilt boundary of fcc metals, in which the host changes"], "method": "Plane-wave PAW r²SCAN, at a cutoff of 570 eV, with no spin–orbit coupling, zero-point energy or entropy. The periodic cell has 152 sites and one guest for every 0.87 nm² of the boundary, 9.7 Å from its images. Its size is fixed, and its second boundary, whose atoms are held, is 12.3 Å away. The learned potential PET-MAD proposed forms at the boundary from 56 starts. r²SCAN relaxed 7 of those forms, mostly the likeliest to be lowest. The perfect crystal, in a cell of 108 sites, was searched likewise. The starts had the guest both on sites and in holes, and an atom that it replaces goes to the perfect crystal. A guest beside a vacancy wasn't tried, and a large one may lie lower there. Relaxations ran to 0.015 eV/Å, looser than the program's default, on 4 k-points with a Gaussian smearing of 0.25 eV. Each energy is a single point on 28 k-points, at a smearing of 0.15 eV, with a search for lower electronic states, extrapolated to no smearing. In those the program solves a few k-points and interpolates to the rest, which isn't its default, and the search's trials take a coarser mesh. The other cells' meshes are about as dense. The other methods are such single points on r²SCAN's lowest structures, scaled to their own volume of Rh: PBEsol (510 eV, lengths × 0.9943) and RPBE (510 eV, lengths × 1.0142). Neighbours are an element's atoms up to 1.25 times as far as its nearest. A segregation energy is a form's energy less that of the guest's lowest form in the perfect crystal, so a negative one means that the boundary binds it. Whether the guest would dissolve or precipitate isn't tested.", "known_errors": "In our tests on 14 cases in metals, twice the area moved the lowest segregation energy by 0.04 eV on average (6% of the mean size, and at most 0.20 eV), and the change in the work of separation by 0.05 eV on average (5% of the mean size, and at most 0.39 eV). Harder searches on other potentials found a form over 0.05 eV lower, in the bulk or at the boundary, in none of 40 random cases, and on the faces in 1 of 40.", "lab_check": "This sort missed its lab check, of segregation energies in metals. Differences between guests' enthalpies in one metal were off by 0.43 eV, or 139% of their measured size. The median of three of our higher-energy boundaries stood for a polycrystal. Ours is the lowest site's energy at 0 K, while a measurement is made hot, and averages over many sites.", "clean_boundary": {"method": "r²SCAN", "crystal": "fcc", "sigma": 9, "disorientation_deg": 38.94, "energy_J_m2": 1.179, "excess_volume_A": 0.27, "work_of_separation_J_m2": 3.84, "roomiest_hole_radius_A": 2.08, "roomiest_hole_radius_in_the_bulk_A": 1.9, "repeat_in_coincidence_cells": 1, "found_by": "A search of 1,850 trials on interatomic potentials, ranked by the learned PET-MAD, varied the grains' slide, the boundary's number of atoms and its repeat, at the crystal's composition. r²SCAN relaxed the lowest candidates, and this is the lowest of those that ended soundly, or the simplest that ties with it."}, "in_the_perfect_crystal": [{"form": "in place of Rh", "r²SCAN": {"site_without_the_guest": {"neighbours": "12 Rh at a mean 2.69 Å", "Voronoi_volume_A3": 13.7}, "guest_off_that_site_A": 0.56, "guest_to_neighbours_A": {"Rh": [2.29, 2.31, 2.31, 2.75, 2.75, 2.76, 2.76, 2.77, 2.77]}, "guest_Voronoi_volume_A3": 13.7, "largest_move_of_the_host_A": 0.06, "guest_Bader_charge_e": -0.68, "guest_Hirshfeld_moment_muB": 0.0}, "PBEsol": {"guest_Hirshfeld_moment_muB": 0.0}, "RPBE": {"guest_Hirshfeld_moment_muB": 0.0}}, {"form": "interstitial", "r²SCAN": {"nearest_site_of_the_clean_cell_A": 1.64, "guest_to_neighbours_A": {"Rh": [1.99, 1.99, 1.99, 1.99]}, "guest_Voronoi_volume_A3": 11.0, "largest_move_of_the_host_A": 0.34, "guest_Bader_charge_e": -0.65, "guest_Hirshfeld_moment_muB": 0.0, "above_the_lowest_eV": 1.42}}], "at_the_boundary": [{"form": "in place of Rh, 0.5 Å from the plane (the roomiest site)", "such_places_per_nm2": 9.23, "r²SCAN": {"site_without_the_guest": {"neighbours": "10 Rh at a mean 2.66 Å", "Voronoi_volume_A3": 14.9}, "guest_off_that_site_A": 0.65, "guest_to_neighbours_A": {"Rh": [2.06, 2.46, 2.46]}, "guest_Voronoi_volume_A3": 15.1, "largest_move_of_the_host_A": 0.09, "guest_Bader_charge_e": -0.68, "guest_Hirshfeld_moment_muB": 0.0, "segregation_energy_eV": -1.23}, "PBEsol": {"guest_Hirshfeld_moment_muB": 0.0}, "RPBE": {"guest_Hirshfeld_moment_muB": 0.0}}, {"form": "in place of Rh, 0.7 Å from the plane", "such_places_per_nm2": 9.23, "r²SCAN": {"site_without_the_guest": {"neighbours": "10 Rh at a mean 2.63 Å", "Voronoi_volume_A3": 14.1}, "guest_off_that_site_A": 0.91, "guest_to_neighbours_A": {"Rh": [2.07, 2.23, 2.24]}, "guest_Voronoi_volume_A3": 14.6, "largest_move_of_the_host_A": 0.13, "guest_Bader_charge_e": -0.68, "guest_Hirshfeld_moment_muB": 0.0, "segregation_energy_eV": -1.09}}, {"form": "in place of Rh, 1.5 Å from the plane", "such_places_per_nm2": 9.23, "r²SCAN": {"site_without_the_guest": {"neighbours": "11 Rh at a mean 2.67 Å", "Voronoi_volume_A3": 14.4}, "guest_off_that_site_A": 0.92, "guest_to_neighbours_A": {"Rh": [2.32, 2.32, 2.37, 2.37]}, "guest_Voronoi_volume_A3": 14.8, "largest_move_of_the_host_A": 0.07, "guest_Bader_charge_e": -0.7, "guest_Hirshfeld_moment_muB": 0.0, "segregation_energy_eV": -0.8}}, {"form": "interstitial, 0.6 Å from the plane", "such_places_per_nm2": 18.46, "r²SCAN": {"nearest_site_of_the_clean_cell_A": 1.95, "guest_to_neighbours_A": {"Rh": [2.13, 2.15, 2.21, 2.4, 2.44, 2.55, 2.61]}, "guest_Voronoi_volume_A3": 11.6, "largest_move_of_the_host_A": 0.19, "guest_Bader_charge_e": -0.69, "guest_Hirshfeld_moment_muB": 0.0, "segregation_energy_eV": -0.78}}, {"form": "in place of Rh, 1.2 Å from the plane", "such_places_per_nm2": 9.23, "r²SCAN": {"site_without_the_guest": {"neighbours": "12 Rh at a mean 2.74 Å", "Voronoi_volume_A3": 14.6}, "guest_off_that_site_A": 0.86, "guest_to_neighbours_A": {"Rh": [2.29, 2.3, 2.52, 2.52, 2.58]}, "guest_Voronoi_volume_A3": 15.0, "largest_move_of_the_host_A": 0.06, "guest_Bader_charge_e": -0.69, "guest_Hirshfeld_moment_muB": 0.0, "segregation_energy_eV": -0.76}}, {"form": "in place of Rh, 3.0 Å from the plane (the tightest site)", "such_places_per_nm2": 9.23, "r²SCAN": {"site_without_the_guest": {"neighbours": "12 Rh at a mean 2.68 Å", "Voronoi_volume_A3": 13.6}, "guest_off_that_site_A": 0.51, "guest_to_neighbours_A": {"Rh": [2.28, 2.35, 2.37, 2.73, 2.74, 2.74, 2.77, 2.79, 2.8]}, "guest_Voronoi_volume_A3": 13.6, "largest_move_of_the_host_A": 0.09, "guest_Bader_charge_e": -0.69, "guest_Hirshfeld_moment_muB": 0.0, "segregation_energy_eV": -0.31}}], "lowest_form": {"segregation_energy_eV": {"r²SCAN": -1.23, "PBEsol": -1.27, "RPBE": -1.15}, "agreement": "The methods agree on the sign. In r²SCAN, PBEsol and RPBE the boundary binds the guest. They span 0.12 eV, or 9% of the largest."}, "cohesion": {"method": "The cell is parted at the weakest cut that was found for the clean boundary (others may be as weak) by 13 Å of vacuum, with a dipole correction, and relaxed. The change in the work of separation is the guest's energy on the faces less that in its lowest form at the boundary (Rice and Wang's measure), so a positive one strengthens it and a negative one embrittles it. This is ideal brittle parting, with no plasticity, and it matters only as far as the guest gathers there. r²SCAN relaxed 4 of the potential's forms on the faces.", "lab_check": "This sort passed its lab check, of the sign of a guest's effect on cohesion in metals. Most of those measurements are loose, and the size of the change is unchecked.", "doubts": ["Some of these results are doubtful; see the notes after them."], "with_the_guest_in_its_lowest_form_on_or_just_under_either_face": {"form": "added, 1.6 Å beyond the outermost plane of a face", "r²SCAN": {"guest_to_neighbours_A": {"Rh": [2.1, 2.1]}, "largest_move_of_the_host_A": 0.06, "guest_Bader_charge_e": -0.64, "guest_Hirshfeld_moment_muB": 0.06, "change_in_work_function_eV": 0.5, "segregation_energy_eV": -4.03}, "PBEsol": {"guest_Hirshfeld_moment_muB": 0.0}, "RPBE": {"guest_Hirshfeld_moment_muB": 0.0}, "change_in_work_of_separation_eV_per_guest": {"r²SCAN": -2.8, "PBEsol": -3.07, "RPBE": -2.85}, "at_this_coverage": {"r²SCAN": {"J_m2": -0.52, "percent_of_the_clean_work": -13.5}}, "agreement": "The methods agree on the sign. In r²SCAN, PBEsol and RPBE it lowers the work of separation of the boundary. They span 0.27 eV, or 9% of the largest."}, "with_the_guest_left_where_that_cut_finds_it": {"form": "1.4 Å beyond the outermost plane of a face, with one Rh site left empty 2.5 Å away", "r²SCAN": {"site_without_the_guest": {"neighbours": "9 Rh at a mean 2.66 Å"}, "guest_off_that_site_A": 2.48, "guest_to_neighbours_A": {"Rh": [2.08, 2.08]}, "largest_move_of_the_host_A": 0.08, "guest_Bader_charge_e": -0.64, "guest_Hirshfeld_moment_muB": 0.01, "change_in_work_function_eV": 0.35, "segregation_energy_eV": -3.15}, "PBEsol": {"guest_Hirshfeld_moment_muB": 0.0}, "RPBE": {"guest_Hirshfeld_moment_muB": 0.0}, "change_in_work_of_separation_eV_per_guest": {"r²SCAN": -1.92, "PBEsol": -2.03, "RPBE": -2.06}, "at_this_coverage": {"r²SCAN": {"J_m2": -0.35, "percent_of_the_clean_work": -9.2}}, "agreement": "The methods agree on the sign. In r²SCAN, PBEsol and RPBE it lowers the work of this parting, which isn't the easiest. They span 0.14 eV, or 7% of the largest."}, "notes_on_the_results": {"doubts": ["In r²SCAN, on the faces, the cell without the guest is magnetic, which may be an artefact."]}}, "structure": {"about": "The lowest form at the boundary, relaxed in r²SCAN, in Å, from the guest outwards. The boundary is normal to z.", "cell": [[5.375, 8.062, 0.0], [-5.375, 8.062, 0.0], [0.0, 0.0, 24.61]], "atoms": "F 0.00 0.00 0.00; Rh 0.00 -1.83 0.94; Rh 1.30 2.08 -0.09; Rh -1.31 2.08 -0.09; Rh -2.71 -0.03 -0.67; Rh 2.71 -0.03 -0.67; Rh -0.01 1.73 2.19; Rh 1.35 -2.39 -1.22; Rh -1.36 -2.39 -1.22; Rh 1.33 1.25 -2.55; Rh -1.34 1.25 -2.55; Rh 1.34 -0.49 2.83; Rh -1.35 -0.49 2.83; Rh 0.00 -0.99 -3.10; Rh 2.68 -1.87 0.99; Rh -2.69 -1.87 0.99; Rh 2.68 1.69 2.13; Rh -2.69 1.69 2.13; Rh 0.00 3.49 -1.91; Rh 2.67 -0.99 -3.14; Rh -2.67 -0.99 -3.14; Rh 0.00 -2.74 3.44; Rh 1.35 4.02 1.52; Rh 1.33 -4.02 1.52; Rh -1.34 -4.02 1.52; Rh -1.35 4.02 1.52; Rh 0.00 0.84 4.70; Rh 2.67 3.50 -1.89; Rh -2.68 3.50 -1.89; Rh 4.03 -0.49 2.81; Rh 4.03 1.26 -2.56; Rh -4.03 1.26 -2.56; Rh 0.00 -4.56 -1.91; Rh -4.03 -0.49 2.81; Rh -1.35 -3.22 -3.78; Rh 1.35 -3.22 -3.78; Rh 0.00 2.60 -4.45; Rh 2.68 -2.75 3.45; Rh -2.68 -2.75 3.45; Rh 1.33 0.35 -5.05; Rh -1.34 0.35 -5.05; Rh 1.35 3.07 4.07; Rh -1.35 3.08 4.07; Rh 2.69 0.84 4.69; Rh -2.69 0.84 4.69; Rh 1.34 -1.40 5.36; Rh -1.35 -1.40 5.36; Rh 2.69 2.61 -4.45; Rh -2.69 2.61 -4.45; Rh 1.34 5.69 -1.23; Rh -1.35 5.69 -1.23; Rh 0.00 -1.88 -5.69; Rh 1.34 -5.93 -0.09; Rh -1.34 -5.93 -0.09; Rh 0.00 6.18 1.00; Rh 1.34 4.85 -3.79; Rh -1.34 4.85 -3.79; Rh 0.00 5.30 3.43; Rh 4.03 0.35 -5.06; Rh -4.03 0.35 -5.06; Rh 2.68 -1.87 -5.69; Rh -2.69 -1.87 -5.69; Rh 1.34 -4.99 4.05; Rh -1.34 -4.99 4.05; Rh 0.00 -6.36 2.13; Rh 4.03 -1.40 5.35; Rh -4.04 -1.40 5.35; Rh 0.00 -3.66 5.96; Rh 0.00 -5.45 -4.44; Rh 1.34 2.18 6.61; Rh -1.35 2.18 6.61; Rh 0.00 1.71 -6.94; Rh 0.00 -0.04 7.24; Rh 0.00 4.40 5.97; Rh 2.68 -3.66 5.97; Rh -2.69 -3.66 5.97; Rh 1.34 3.97 -6.33; Rh -1.34 3.97 -6.33; Rh 2.68 1.71 -6.95; Rh -2.69 1.71 -6.95; Rh -1.35 -4.10 -6.32; Rh 1.35 -4.10 -6.32; Rh 2.69 -0.04 7.24; Rh -2.69 -0.04 7.24; Rh 1.34 -0.52 -7.60; Rh -1.35 -0.53 -7.60; Rh 0.00 7.07 -3.16; Rh 0.00 8.04 -0.65; Rh 1.34 -2.30 7.85; Rh -1.35 -2.30 7.85; Rh 0.00 6.19 -5.69; Rh 0.00 -7.22 4.69; Rh 4.03 -0.53 -7.60; Rh -4.03 -0.53 -7.60; Rh 0.00 -2.75 -8.22; Rh 1.34 -5.88 6.60; Rh -1.35 -5.88 6.60; Rh 2.69 -2.75 -8.24; Rh -2.69 -2.75 -8.24; Rh 0.00 3.52 8.51; Rh 1.34 1.30 9.14; Rh -1.35 1.30 9.14; Rh 0.00 -6.35 -6.94; Rh 1.34 3.07 -8.84; Rh -1.34 3.07 -8.84; Rh 0.00 0.82 -9.48; Rh 2.69 3.52 8.51; Rh -2.69 3.52 8.51; Rh 0.00 -4.54 8.51; Rh 0.00 -0.95 9.75; Rh 0.00 5.32 -8.24; Rh 1.34 5.76 7.85; Rh -1.35 5.76 7.85; Rh 2.69 0.82 -9.48; Rh -2.69 0.82 -9.48; Rh 4.03 1.30 9.14; Rh -4.03 1.30 9.14; Rh 2.69 -0.95 9.74; Rh -2.69 -0.95 9.74; Rh 1.34 -4.99 -8.83; Rh -1.34 -4.99 -8.83; Rh 1.34 -1.36 -10.17; Rh -1.34 -1.36 -10.17; Rh 0.00 8.02 7.23; Rh 1.34 -3.21 10.39; Rh -1.35 -3.21 10.39; Rh 4.03 -1.36 -10.17; Rh -4.03 -1.36 -10.17; Rh 0.00 -3.70 -10.75; Rh 0.00 2.67 11.08; Rh 1.34 4.86 10.39; Rh -1.35 4.86 10.39; Rh 1.34 2.20 -11.30; Rh -1.34 2.20 -11.30; Rh 0.00 4.36 -10.75; Rh 2.69 -3.70 -10.75; Rh -2.69 -3.70 -10.75; Rh -2.69 2.67 11.08; Rh 2.69 2.67 11.08; Rh 1.34 0.33 11.66; Rh -1.34 0.33 11.66; Rh 0.00 -7.25 -9.48; Rh 0.00 7.11 9.74; Rh 0.00 -5.39 11.08; Rh 4.03 0.33 11.66; Rh -4.03 0.33 11.66; Rh 0.00 -1.83 12.21; Rh 2.69 -1.83 12.21; Rh -2.69 -1.83 12.21; Rh 1.34 -5.86 -11.30; Rh -1.34 -5.86 -11.30; Rh 0.00 6.23 12.21"}, "run_times": ["relaxations with the learned potential PET-MAD, which propose the guest's sites, 3 runs (108 to 152 atoms): 100 to 348 s each on 16 vCPUs (AMD EPYC).", "r²SCAN relaxation, 3 runs (108 to 109 atoms): 225 to 236 s each on 8 vCPUs (AMD EPYC, Intel Xeon).", "r²SCAN single point, with a search for lower electronic states, in the DFT code, 2 runs (108 to 109 atoms): 41 to 44 s each on one H100.", "r²SCAN single point, with a search for lower electronic states, in the DFT code, 10 runs (108 to 153 atoms): 43 to 102 s each on one H200.", "PBEsol stresses of the perfect crystal, for its lattice, in the DFT code (1 atoms): 6 s on 16 vCPUs (AMD EPYC).", "PBEsol single point, with a search for lower electronic states, in the DFT code, 7 runs (108 to 153 atoms): 21 to 49 s each on one H200.", "RPBE stresses of the perfect crystal, for its lattice, in the DFT code (1 atoms): 5 s on 16 vCPUs (AMD EPYC).", "RPBE single point, with a search for lower electronic states, in the DFT code (108 atoms): 32 s on one H100.", "RPBE single point, with a search for lower electronic states, in the DFT code, 6 runs (108 to 153 atoms): 23 to 47 s each on one H200.", "r²SCAN relaxation, 9 runs (152 to 153 atoms): 197 to 1,515 s each on 16 vCPUs (AMD EPYC, Intel Xeon).", "r²SCAN single point, with a search for lower electronic states, in the DFT code (152 atoms): 1,506 s on 16 vCPUs (Intel Xeon).", "r²SCAN relaxation, 6 runs (152 to 153 atoms): 35 to 67 s each on one H200."]}